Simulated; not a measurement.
{"material": "P6₃/mmc Sr(0001) on Cmc2₁ K₂S₃(110)", "family": "metals on semiconductors and insulators", "design": {"substrate": "K2S3", "film": "Sr", "fit": 1}, "method": "Our DFT code. r²SCAN+rVV10 with PAW at 480 eV and a dipole correction, on two stoichiometric slabs that meet at one interface, in vacuum. A metal's slab is about 12 Å thick, and another's about 18 to 22 Å, or less in the densest crystals. The learned potential PET-MAD, with D3, thins the strained film, relaxes each slab's far face, and searches the placings of a few stored endings. It moves a magnetic metal, and some other magnets, only as a whole, and those thin as a usual metal does. For up to three pairs of endings, DFT then relaxes up to 6 Å on each side of the interface, with the rest of the film rigid, and the same atoms of each slab alone. The values are those of the pair with the highest work of separation less the cost of its two cuts, which is the potential's less what the bare slabs gain in DFT. Band edges are the unstrained bulk crystals' in HSE06, plus spin–orbit shifts from r²SCAN in VASP where an element is as heavy as Cu (in a magnet, only with Se, Br, Te or I). They are lined up by the atoms' potentials in each slab's middle, and followed to the interface along any field there. Where a metal's carriers enter r²SCAN's own bands, they are read just behind the relaxed atoms. The crystals were relaxed once beforehand in VASP's r²SCAN+rVV10, and PET-MAD ranked their faces.", "check_against_measurements": {"summary": "The barriers were compared with published measurements on 249 pairs, whatever face was measured and with a pair's two barriers related by its measured gap, and were 0.45 eV off for electrons and 0.53 for holes (root mean square), with the largest misses on wide gaps. Their differences between two substrates under one metal beat predicting none, though for electrons only narrowly without the gaps of over 5 eV, but those between two metals on one substrate didn't: they were 0.44 eV off against 0.38, though 70% of those measured at 0.2 eV or more had the right sign. The works were compared with those of 62 pairs, mostly from liquid drops on ceramics or glass and then raised by 28% (the median by which the solid metals' calculated surface energies exceed their liquids' measured surface tensions), and were 0.76 J/m² too high on average, most of all on nitrides, SiC and diamond, and their differences were worse than predicting none (1.04 against 0.54 J/m²). The dipole is unchecked. Where two metals' barriers were calculated to differ by 0.65 eV or more, the measured difference was typically a third of that, so a ranking of metals is the calculation's, and may not hold in real contacts. The 25 electron barriers that were calculated at 0.6 eV or less, with 1.5 eV or more for holes, were 0.5 eV too low on average. About a fifth of the library was added after this comparison: most of its magnets, ordered alloys and semimetals, every crystal of over 24 atoms, and those with Pr, Nd or a noble gas. Eleven electron barriers with those metals, seven of them Cr's, were then 0.77 eV off, or 0.43 without Cr on BN, which was 2.2 eV too low. Three more were stopped unfinished.", "properties": {"electron barrier": {"bar": "missed, with an error in a change of substrate of 0.63 eV, against a bar of 0.40 and 1.31 for predicting no change", "least_change_taken_as_resolved": "0.65 eV"}, "hole barrier": {"bar": "missed, with an error in a change of substrate of 0.80 eV, against a bar of 0.40 and 1.71 for predicting no change", "least_change_taken_as_resolved": "0.8 eV"}}, "failed": {"a barrier's change between two metals on one substrate": "an error of 0.44 eV, against a bar of 0.40 and 0.38 for predicting no change", "work of separation": "an error in a change of 1.04 J/m², against a bar of 0.45 and 0.54 for predicting no change"}}, "known_limit": "Against measurements of liquid metals on crystals with a gap, this method's works of separation did worse than predicting no change. They are those of ideal, clean faces, and can be many times the measured ones, above all on diamond, SiC and nitrides.", "no_result": "In the learned potential PET-MAD the two crystals' atoms mix at once, so the search found no abrupt interface.", "run_times": ["a step, with no result: 146 s on 16 vCPUs (Intel Xeon).", "HSE06 band edges of a bulk crystal in our DFT code (10 atoms): 12 s on 16 vCPUs (AMD EPYC).", "r²SCAN+rVV10 potentials and edges of a bulk crystal in our DFT code (10 atoms): 6 s on 16 vCPUs (AMD EPYC)."]}